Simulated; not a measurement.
{"series": "Solutes and the host's own atoms diffusing along the (11-23)[1-100] symmetric tilt boundary of Ru (hcp)", "what_changes": "the moving element", "about": "These values are gathered from the members' own records, and the series may have further members that aren't given here. A pair of members is compared in the methods that have both. The methods disagree on it if two put it in opposite orders, each by more than any stated margin, and it's otherwise too close to tell if one is within that margin. Signs are counted likewise. A percentage is null where the mean size is within the margin. Agreement between methods doesn't show that they're right.", "quantities": [{"quantity": "activation energy in the easiest direction, in eV", "methods_and_checks": [{"for": ["H", "B", "C", "N", "O", "F", "Mg", "Al", "Si", "P", "S", "Cl", "Ti", "Ni", "Cu", "Zn", "Zr", "Mo", "Ru's own atoms", "Ag", "Sn", "Ta", "W"], "about": "r²SCAN forms and saddles in the DFT code, from a learned potential's search, with the other methods as single points on those structures, scaled to their own lattices. They're at 0 K, with one defect in a small periodic cell. Each activation energy counts from the lowest state in its own cell, so a boundary that binds the mover can have a higher one than the crystal and still carry more. H, B, C, N and O were made to travel only as interstitials. This sort missed its lab check, of activation energies in metals. Differences between guests in one metal were off by 0.41 eV, or 148% of their measured size. Differences between metals' self-diffusion were off by 0.50 eV, or 54% of their measured size. Most guests' measurements are of the triple product, which includes segregation, and were compared with the route's top over the guest in the perfect crystal. The median of three of our higher-energy boundaries stood for a polycrystal. Each was taken in its easiest direction, though a real polycrystal needs the harder ones too."}, {"for": ["Mn", "Co"], "about": "r²SCAN forms and saddles in the DFT code, from a learned potential's search, with the other methods as single points on those structures, scaled to their own lattices. They're at 0 K, with one defect in a small periodic cell. Each activation energy counts from the lowest state in its own cell, so a boundary that binds the mover can have a higher one than the crystal and still carry more. H, B, C, N and O were made to travel only as interstitials. This sort missed its lab check, of activation energies in metals. Differences between guests in one metal were off by 0.41 eV, or 148% of their measured size. Differences between metals' self-diffusion were off by 0.50 eV, or 54% of their measured size. Most guests' measurements are of the triple product, which includes segregation, and were compared with the route's top over the guest in the perfect crystal. The median of three of our higher-energy boundaries stood for a polycrystal. Each was taken in its easiest direction, though a real polycrystal needs the harder ones too."}], "members": [{"member": "H", "r²SCAN": 0.3, "PBEsol": 0.32, "RPBE": 0.27}, {"member": "B", "r²SCAN": 1.25, "PBEsol": 1.42, "RPBE": 1.21}, {"member": "C", "r²SCAN": 0.41, "PBEsol": 0.55, "RPBE": 0.4}, {"member": "N", "r²SCAN": 0.81, "PBEsol": 0.75, "RPBE": 0.75}, {"member": "O", "PBEsol": 0.73, "RPBE": 0.59}, {"member": "F", "r²SCAN": 1.06, "PBEsol": 0.98, "RPBE": 1.04}, {"member": "Mg", "note": "For Mg as an interstitial, or on a site beside an interstitial Ru atom, at the boundary: its highest hop along [1-100] moves 5 atoms at once, by 9.3 Å in all, in a cell only 9.2 Å wide, so its barrier may depend on that width.", "r²SCAN": 3.01, "PBEsol": 3.07, "RPBE": 2.87}, {"member": "Al", "r²SCAN": 2.26, "PBEsol": 2.3, "RPBE": 2.05}, {"member": "Si", "r²SCAN": 1.64, "PBEsol": 1.76, "RPBE": 1.5}, {"member": "P", "r²SCAN": 0.95, "PBEsol": 1.12, "RPBE": 0.87}, {"member": "S", "r²SCAN": 0.65, "PBEsol": 0.77, "RPBE": 0.59}, {"member": "Cl", "r²SCAN": 1.82, "PBEsol": 1.56, "RPBE": 1.7}, {"member": "Ti", "r²SCAN": 2.66, "PBEsol": 2.75, "RPBE": 2.46}, {"member": "Mn", "r²SCAN": 2.14, "PBEsol": 1.8, "RPBE": 1.78}, {"member": "Co", "r²SCAN": 1.68, "PBEsol": 1.72, "RPBE": 1.54}, {"member": "Ni", "r²SCAN": 1.64, "PBEsol": 1.74, "RPBE": 1.55}, {"member": "Cu", "r²SCAN": 1.85, "PBEsol": 1.89, "RPBE": 1.75}, {"member": "Zn", "r²SCAN": 2.11, "PBEsol": 2.14, "RPBE": 2.07}, {"member": "Zr", "r²SCAN": 3.25, "PBEsol": 3.43, "RPBE": 3.03}, {"member": "Mo", "r²SCAN": 2.69, "PBEsol": 2.84, "RPBE": 2.49}, {"member": "Ru's own atoms", "r²SCAN": 2.45, "PBEsol": 2.55, "RPBE": 2.26}, {"member": "Ag", "r²SCAN": 3.19, "PBEsol": 3.34, "RPBE": 2.96}, {"member": "Sn", "r²SCAN": 3.17, "PBEsol": 3.42, "RPBE": 2.95}, {"member": "Ta", "r²SCAN": 3.08, "PBEsol": 3.32, "RPBE": 2.89}, {"member": "W", "r²SCAN": 2.76, "PBEsol": 2.95, "RPBE": 2.56}]}, {"quantity": "segregation energy of the lowest state, in eV (negative where it's bound)", "methods_and_checks": [{"for": ["H", "B", "C", "N", "O", "F", "Mg", "Al", "Si", "P", "S", "Cl", "Ti", "Ni", "Cu", "Zn", "Zr", "Mo", "Ag", "Sn", "Ta", "W"], "about": "r²SCAN forms and saddles in the DFT code, from a learned potential's search, with the other methods as single points on those structures, scaled to their own lattices. They're at 0 K, with one defect in a small periodic cell. Each activation energy counts from the lowest state in its own cell, so a boundary that binds the mover can have a higher one than the crystal and still carry more. H, B, C, N and O were made to travel only as interstitials. This sort missed its lab check, of activation energies in metals. Differences between guests in one metal were off by 0.41 eV, or 148% of their measured size. Differences between metals' self-diffusion were off by 0.50 eV, or 54% of their measured size. Most guests' measurements are of the triple product, which includes segregation, and were compared with the route's top over the guest in the perfect crystal. The median of three of our higher-energy boundaries stood for a polycrystal. Each was taken in its easiest direction, though a real polycrystal needs the harder ones too."}, {"for": ["Mn", "Co"], "about": "r²SCAN forms and saddles in the DFT code, from a learned potential's search, with the other methods as single points on those structures, scaled to their own lattices. They're at 0 K, with one defect in a small periodic cell. Each activation energy counts from the lowest state in its own cell, so a boundary that binds the mover can have a higher one than the crystal and still carry more. H, B, C, N and O were made to travel only as interstitials. This sort missed its lab check, of activation energies in metals. Differences between guests in one metal were off by 0.41 eV, or 148% of their measured size. Differences between metals' self-diffusion were off by 0.50 eV, or 54% of their measured size. Most guests' measurements are of the triple product, which includes segregation, and were compared with the route's top over the guest in the perfect crystal. The median of three of our higher-energy boundaries stood for a polycrystal. Each was taken in its easiest direction, though a real polycrystal needs the harder ones too."}], "members": [{"member": "H", "r²SCAN": -0.2, "PBEsol": -0.25, "RPBE": -0.19}, {"member": "B", "r²SCAN": -2.09, "PBEsol": -2.26, "RPBE": -1.93}, {"member": "C", "r²SCAN": -1.21, "PBEsol": -1.28, "RPBE": -1.06}, {"member": "N", "r²SCAN": -1.54, "PBEsol": -1.59, "RPBE": -1.42}, {"member": "O", "r²SCAN": -1.72, "PBEsol": -1.89, "RPBE": -1.6}, {"member": "F", "r²SCAN": -2.09, "PBEsol": -2.08, "RPBE": -1.96}, {"member": "Mg", "note": "For Mg as an interstitial, or on a site beside an interstitial Ru atom, at the boundary: its highest hop along [1-100] moves 5 atoms at once, by 9.3 Å in all, in a cell only 9.2 Å wide, so its barrier may depend on that width.", "r²SCAN": -1.29, "PBEsol": -1.34, "RPBE": -1.23}, {"member": "Al", "r²SCAN": -0.78, "PBEsol": -0.84, "RPBE": -0.75}, {"member": "Si", "r²SCAN": -1.02, "PBEsol": -1.06, "RPBE": -0.97}, {"member": "P", "r²SCAN": -1.71, "PBEsol": -1.69, "RPBE": -1.6}, {"member": "S", "r²SCAN": -2.14, "PBEsol": -2.15, "RPBE": -1.95}, {"member": "Cl", "r²SCAN": -2.2, "PBEsol": -2.11, "RPBE": -1.99}, {"member": "Ti", "r²SCAN": -0.82, "PBEsol": -0.86, "RPBE": -0.78}, {"member": "Mn", "r²SCAN": -0.62, "PBEsol": -0.2, "RPBE": -0.4}, {"member": "Co", "r²SCAN": -0.38, "PBEsol": -0.25, "RPBE": -0.24}, {"member": "Ni", "r²SCAN": -0.38, "PBEsol": -0.41, "RPBE": -0.35}, {"member": "Cu"}, {"member": "Zn"}, {"member": "Zr", "r²SCAN": -1.6, "PBEsol": -1.66, "RPBE": -1.49}, {"member": "Mo", "r²SCAN": -0.34, "PBEsol": -0.38, "RPBE": -0.3}, {"member": "Ag", "r²SCAN": -1.25, "PBEsol": -1.2, "RPBE": -1.19}, {"member": "Sn", "r²SCAN": -1.34, "PBEsol": -1.39, "RPBE": -1.27}, {"member": "Ta", "r²SCAN": -0.84, "RPBE": -0.8}, {"member": "W", "r²SCAN": -0.3, "PBEsol": -0.37, "RPBE": -0.27}]}, {"quantity": "activation energy in the easiest direction less the perfect crystal's, in eV", "methods_and_checks": [{"for": ["H", "B", "C", "N", "O", "F", "Mg", "Al", "Si", "P", "S", "Cl", "Ti", "Ni", "Cu", "Zn", "Zr", "Mo", "Ru's own atoms", "Ag", "Sn", "Ta", "W"], "about": "r²SCAN forms and saddles in the DFT code, from a learned potential's search, with the other methods as single points on those structures, scaled to their own lattices. They're at 0 K, with one defect in a small periodic cell. Each activation energy counts from the lowest state in its own cell, so a boundary that binds the mover can have a higher one than the crystal and still carry more. H, B, C, N and O were made to travel only as interstitials. This sort missed its lab check, of activation energies in metals. Differences between guests in one metal were off by 0.41 eV, or 148% of their measured size. Differences between metals' self-diffusion were off by 0.50 eV, or 54% of their measured size. Most guests' measurements are of the triple product, which includes segregation, and were compared with the route's top over the guest in the perfect crystal. The median of three of our higher-energy boundaries stood for a polycrystal. Each was taken in its easiest direction, though a real polycrystal needs the harder ones too."}, {"for": ["Mn", "Co"], "about": "r²SCAN forms and saddles in the DFT code, from a learned potential's search, with the other methods as single points on those structures, scaled to their own lattices. They're at 0 K, with one defect in a small periodic cell. Each activation energy counts from the lowest state in its own cell, so a boundary that binds the mover can have a higher one than the crystal and still carry more. H, B, C, N and O were made to travel only as interstitials. This sort missed its lab check, of activation energies in metals. Differences between guests in one metal were off by 0.41 eV, or 148% of their measured size. Differences between metals' self-diffusion were off by 0.50 eV, or 54% of their measured size. Most guests' measurements are of the triple product, which includes segregation, and were compared with the route's top over the guest in the perfect crystal. The median of three of our higher-energy boundaries stood for a polycrystal. Each was taken in its easiest direction, though a real polycrystal needs the harder ones too."}], "members": [{"member": "H", "r²SCAN": -0.22, "PBEsol": -0.26, "RPBE": -0.23}, {"member": "B", "r²SCAN": -0.51, "PBEsol": -0.39, "RPBE": -0.46}, {"member": "C", "r²SCAN": -1.04, "PBEsol": -1.03, "RPBE": -1.0}, {"member": "N", "r²SCAN": -0.2, "PBEsol": -0.32, "RPBE": -0.13}, {"member": "O", "r²SCAN": -0.45, "PBEsol": -0.3, "RPBE": -0.39}, {"member": "F", "r²SCAN": -0.87, "PBEsol": -0.94, "RPBE": -0.91}, {"member": "Mg", "note": "For Mg as an interstitial, or on a site beside an interstitial Ru atom, at the boundary: its highest hop along [1-100] moves 5 atoms at once, by 9.3 Å in all, in a cell only 9.2 Å wide, so its barrier may depend on that width.", "r²SCAN": -1.89, "PBEsol": -2.09, "RPBE": -1.67}, {"member": "Al", "r²SCAN": -2.5, "PBEsol": -2.74, "RPBE": -2.38}, {"member": "Si", "r²SCAN": -2.68, "PBEsol": -2.86, "RPBE": -2.52}, {"member": "P", "r²SCAN": -2.67, "PBEsol": -2.84, "RPBE": -2.49}, {"member": "S", "r²SCAN": -2.34, "PBEsol": -2.46, "RPBE": -2.17}, {"member": "Cl", "r²SCAN": -2.19, "PBEsol": -2.52, "RPBE": -2.12}, {"member": "Ti", "r²SCAN": -2.4, "PBEsol": -2.57, "RPBE": -2.27}, {"member": "Mn", "r²SCAN": -2.84, "PBEsol": -3.46, "RPBE": -2.85}, {"member": "Co", "r²SCAN": -3.12, "PBEsol": -3.47, "RPBE": -3.04}, {"member": "Ni", "r²SCAN": -3.18, "PBEsol": -3.37, "RPBE": -2.96}, {"member": "Cu", "r²SCAN": -2.89, "PBEsol": -3.13, "RPBE": -2.68}, {"member": "Zn", "r²SCAN": -2.6, "PBEsol": -2.84, "RPBE": -2.34}, {"member": "Zr", "r²SCAN": -1.5, "PBEsol": -1.6, "RPBE": -1.4}, {"member": "Mo", "r²SCAN": -2.57, "PBEsol": -2.71, "RPBE": -2.41}, {"member": "Ru's own atoms", "r²SCAN": -2.82, "PBEsol": -3.01, "RPBE": -2.65}, {"member": "Ag", "r²SCAN": -1.6, "PBEsol": -1.77, "RPBE": -1.48}, {"member": "Sn", "r²SCAN": -1.62, "PBEsol": -1.64, "RPBE": -1.49}, {"member": "Ta", "r²SCAN": -2.02, "PBEsol": -2.04, "RPBE": -1.85}, {"member": "W", "r²SCAN": -2.51, "PBEsol": -2.61, "RPBE": -2.34}], "agreement": {"margin": 0.05, "PBEsol against r²SCAN": {"on_each_member's_sign": {"agree": 25, "disagree": 0}, "on_each_pair's_order": {"agree": 280, "disagree": 3, "too_close_to_tell": 17}, "mean_difference": -0.15, "mean_absolute_difference_as_percent_of_the_mean_size": 8.7, "mean_absolute_difference_in_changes_between_members_as_percent_of_their_mean_size": 15.6}, "RPBE against r²SCAN": {"on_each_member's_sign": {"agree": 25, "disagree": 0}, "on_each_pair's_order": {"agree": 287, "disagree": 1, "too_close_to_tell": 12}, "mean_difference": 0.12, "mean_absolute_difference_as_percent_of_the_mean_size": 6.3, "mean_absolute_difference_in_changes_between_members_as_percent_of_their_mean_size": 8.5}}}, {"quantity": "activation energy of that mover's dilute flux in the easiest direction less the perfect crystal's, in eV (with the segregation energy counted)", "methods_and_checks": [{"for": ["H", "B", "C", "N", "O", "F", "Mg", "Al", "Si", "P", "S", "Cl", "Ti", "Ni", "Cu", "Zn", "Zr", "Mo", "Ag", "Sn", "Ta", "W"], "about": "r²SCAN forms and saddles in the DFT code, from a learned potential's search, with the other methods as single points on those structures, scaled to their own lattices. They're at 0 K, with one defect in a small periodic cell. Each activation energy counts from the lowest state in its own cell, so a boundary that binds the mover can have a higher one than the crystal and still carry more. H, B, C, N and O were made to travel only as interstitials. This sort missed its lab check, of activation energies in metals. Differences between guests in one metal were off by 0.41 eV, or 148% of their measured size. Differences between metals' self-diffusion were off by 0.50 eV, or 54% of their measured size. Most guests' measurements are of the triple product, which includes segregation, and were compared with the route's top over the guest in the perfect crystal. The median of three of our higher-energy boundaries stood for a polycrystal. Each was taken in its easiest direction, though a real polycrystal needs the harder ones too."}, {"for": ["Mn", "Co"], "about": "r²SCAN forms and saddles in the DFT code, from a learned potential's search, with the other methods as single points on those structures, scaled to their own lattices. They're at 0 K, with one defect in a small periodic cell. Each activation energy counts from the lowest state in its own cell, so a boundary that binds the mover can have a higher one than the crystal and still carry more. H, B, C, N and O were made to travel only as interstitials. This sort missed its lab check, of activation energies in metals. Differences between guests in one metal were off by 0.41 eV, or 148% of their measured size. Differences between metals' self-diffusion were off by 0.50 eV, or 54% of their measured size. Most guests' measurements are of the triple product, which includes segregation, and were compared with the route's top over the guest in the perfect crystal. The median of three of our higher-energy boundaries stood for a polycrystal. Each was taken in its easiest direction, though a real polycrystal needs the harder ones too."}], "members": [{"member": "H", "r²SCAN": -0.42, "PBEsol": -0.51, "RPBE": -0.42}, {"member": "B", "r²SCAN": -2.59, "PBEsol": -2.65, "RPBE": -2.39}, {"member": "C", "r²SCAN": -2.25, "PBEsol": -2.3, "RPBE": -2.06}, {"member": "N", "r²SCAN": -1.74, "PBEsol": -1.9, "RPBE": -1.55}, {"member": "O", "r²SCAN": -2.17, "PBEsol": -2.2, "RPBE": -1.99}, {"member": "F", "r²SCAN": -2.96, "PBEsol": -3.02, "RPBE": -2.86}, {"member": "Mg", "note": "For Mg as an interstitial, or on a site beside an interstitial Ru atom, at the boundary: its highest hop along [1-100] moves 5 atoms at once, by 9.3 Å in all, in a cell only 9.2 Å wide, so its barrier may depend on that width.", "r²SCAN": -3.18, "PBEsol": -3.43, "RPBE": -2.9}, {"member": "Al", "r²SCAN": -3.28, "PBEsol": -3.58, "RPBE": -3.12}, {"member": "Si", "r²SCAN": -3.7, "PBEsol": -3.92, "RPBE": -3.49}, {"member": "P", "r²SCAN": -4.38, "PBEsol": -4.53, "RPBE": -4.09}, {"member": "S", "r²SCAN": -4.48, "PBEsol": -4.61, "RPBE": -4.12}, {"member": "Cl", "r²SCAN": -4.39, "PBEsol": -4.63, "RPBE": -4.11}, {"member": "Ti", "r²SCAN": -3.22, "PBEsol": -3.44, "RPBE": -3.05}, {"member": "Mn", "r²SCAN": -3.46, "PBEsol": -3.66, "RPBE": -3.26}, {"member": "Co", "r²SCAN": -3.49, "PBEsol": -3.72, "RPBE": -3.29}, {"member": "Ni", "r²SCAN": -3.56, "PBEsol": -3.78, "RPBE": -3.32}, {"member": "Cu", "r²SCAN": -3.58, "PBEsol": -3.8, "RPBE": -3.35}, {"member": "Zn", "r²SCAN": -3.52, "PBEsol": -3.76, "RPBE": -3.23}, {"member": "Zr", "r²SCAN": -3.09, "PBEsol": -3.26, "RPBE": -2.89}, {"member": "Mo", "r²SCAN": -2.91, "PBEsol": -3.09, "RPBE": -2.71}, {"member": "Ag", "r²SCAN": -2.85, "PBEsol": -2.97, "RPBE": -2.67}, {"member": "Sn", "r²SCAN": -2.95, "PBEsol": -3.03, "RPBE": -2.77}, {"member": "Ta", "r²SCAN": -2.86, "PBEsol": -2.96, "RPBE": -2.65}, {"member": "W", "r²SCAN": -2.81, "PBEsol": -2.98, "RPBE": -2.61}], "agreement": {"margin": 0.05, "PBEsol against r²SCAN": {"on_each_member's_sign": {"agree": 24, "disagree": 0}, "on_each_pair's_order": {"agree": 258, "disagree": 0, "too_close_to_tell": 18}, "mean_difference": -0.162, "mean_absolute_difference_as_percent_of_the_mean_size": 5.3, "mean_absolute_difference_in_changes_between_members_as_percent_of_their_mean_size": 9.2}, "RPBE against r²SCAN": {"on_each_member's_sign": {"agree": 24, "disagree": 0}, "on_each_pair's_order": {"agree": 255, "disagree": 0, "too_close_to_tell": 21}, "mean_difference": 0.206, "mean_absolute_difference_as_percent_of_the_mean_size": 6.7, "mean_absolute_difference_in_changes_between_members_as_percent_of_their_mean_size": 7.6}}}]}